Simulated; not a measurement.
{"series": "Pairs of Ga on a site of Si with a defect between the sites in silicon, at the charge +1", "what_changes": "the partner", "about": "These values are gathered from the members' own records, and the series may have further members that aren't given here. A pair of members is compared in the methods that have both. The methods disagree on it if two put it in opposite orders, each by more than any stated margin, and it's otherwise too close to tell if one is within that margin. Signs are counted likewise. A percentage is null where the mean size is within the margin. Agreement between methods doesn't show that they're right.", "quantities": [{"quantity": "the relaxation volume with the Fermi level tied to the conduction band's edge, in Å³", "methods_and_checks": ["Plane-wave PAW DFT, from supercells' stresses, with each method on its own lattice. Against measurements, and as a share of their mean size, HSE06 missed the volumes of 12 dopants in Si, Ge, GaAs and diamond by 20% on average, the pressure shifts of 16 levels in Si, Ge, GaAs and InP by 19%, and the traceless dipoles of 6 defects in Si and diamond by 26%, with every clear sign right. Most of those levels' shifts are largely the band's own. No other host was checked, and so no oxide or nitride."], "members": [{"member": "an interstitial Cr", "HSE06": 8.5, "DD-r²SCAN": 7.7, "r²SCAN": 6.8}, {"member": "an interstitial Fe", "HSE06": 7.3, "DD-r²SCAN": 5.7, "r²SCAN": 4.5}, {"member": "an interstitial Mn", "HSE06": 10.1, "DD-r²SCAN": 9.0, "r²SCAN": 7.9}], "agreement": {"margin": 0.7, "all methods": {"on_each_member's_sign": {"agree": 3, "disagree": 0}, "on_each_pair's_order": {"agree": 3, "disagree": 0}}, "DD-r²SCAN against HSE06": {"on_each_member's_sign": {"agree": 3, "disagree": 0}, "on_each_pair's_order": {"agree": 3, "disagree": 0}, "mean_difference": -1.17, "mean_absolute_difference_as_percent_of_the_mean_size": 13.5, "mean_absolute_difference_in_changes_between_members_as_percent_of_their_mean_size": 28.6}, "r²SCAN against HSE06": {"on_each_member's_sign": {"agree": 3, "disagree": 0}, "on_each_pair's_order": {"agree": 3, "disagree": 0}, "mean_difference": -2.23, "mean_absolute_difference_as_percent_of_the_mean_size": 25.9, "mean_absolute_difference_in_changes_between_members_as_percent_of_their_mean_size": 39.3}}}]}